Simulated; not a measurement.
{"material": "C2/c SrSiO₃(11-1) on F-43m ZnTe(110)", "family": "junctions of semiconductors and insulators", "design": {"substrate": "ZnTe", "film": "SrSiO3", "fit": 1}, "method": "One abrupt interface between two stoichiometric slabs in vacuum, at 0 K, with the film strained to the substrate. Indices are on the axes of each space group's standard setting. Each crystal was relaxed beforehand in r²SCAN+rVV10 in VASP. The learned potential PET-MAD ranked its faces and endings, and with D3 chose the arrangement, and but for magnetic metals and some other magnets set the film's thinning and inner displacements and each slab's far face, which DFT holds as they are. r²SCAN+rVV10 in our DFT code (PAW, 480 eV, dipole correction) relaxed up to 6 Å on each side of the interface, and the same atoms of each slab alone, for up to three pairs of endings. The values are those of the pair with the highest work of separation less the cost of its two cuts, which is the potential's less what the bare slabs gain in DFT. Band edges are those of the unstrained bulk crystals in HSE06, plus any spin–orbit shift from r²SCAN in VASP, lined up by the atoms' potentials in each slab's middle, and followed to the interface along any field there.", "check_against_measurements": {"summary": "The valence offsets were compared with published measurements on 103 pairs, whatever face was measured, and the conduction offsets on 40, many of them derived from measured gaps. They were 0.91 and 0.93 eV off (root mean square). Half of the valence offsets were within 0.38 eV, but 19 missed by over 1 eV, and the worst by 3.9 eV. Sorted afterwards, those with a face that is said to be made neutral by a partly filled plane, or with a warning of a field, did no better than predicting no change, and those with a gap of over 6 eV were about 1.2 eV off. The work and the dipole are unchecked. About a fifth of the library was added after this comparison: most of its magnets, ordered alloys and semimetals, every crystal of over 24 atoms, and those with Pr, Nd or a noble gas.", "properties": {"valence offset": {"bar": "missed, with a mean error in a change of 0.92 eV, against a bar of 0.35 and 1.76 for predicting no change", "least_change_taken_as_resolved": "0.95 eV"}, "conduction offset": {"bar": "missed, with a mean error in a change of 0.70 eV, against a bar of 0.35 and 1.42 for predicting no change", "least_change_taken_as_resolved": "0.95 eV"}}}, "known_limit": "Our DFT code often warns that a k-mesh, which is shifted off Γ, lacks the crystal's symmetry. For 107 bulk crystals with that warning, the HSE06 gaps were within 0.1 eV of VASP's. Its effect on the slabs is untested.", "warnings": ["Only those faces of SrSiO₃ that have small cells were tried, so it may have one of lower energy.", "Nothing tests how far the two crystals would react in time, or whether this interface could be grown. Other faces, endings or oxygen contents can give very different values."], "caution": "Some of these results are doubtful; see the notes after them.", "substrate": {"formula": "ZnTe", "space_group": "F-43m", "lattice_lengths_A": [6.085, 6.085, 6.085], "face": "(110)", "cells_in_the_ending": 1, "outer_planes_before_relaxing": "ZnTe, ZnTe at 2.2 Å", "on_the_relaxed_bare_face": "each element's outermost atom lies at a depth of 0.0 Å for Te and 0.7 Å for Zn", "hse06_gap_eV": 2.03, "r2scan_rvv10_gap_without_spin_orbit_coupling_eV": 1.83, "spin_orbit_coupling_included": true, "bare_ionisation_energy_eV": 5.37, "bare_electron_affinity_eV": 3.34}, "film": {"formula": "SrSiO3", "space_group": "C2/c", "lattice_lengths_A": [12.29, 7.119, 10.878], "face": "(11-1)", "cells_in_the_ending": 1, "outer_planes_before_relaxing": "O, SiO₂ at 1.2 Å, Sr₂ at 1.6 Å, O₂ at 2.0 Å (the cut goes through a plane of SrSiO₃, and leaves it partly filled, with SrSiO₂)", "on_the_relaxed_bare_face": "each element's outermost atom lies at a depth of 0.0 Å for O, 0.9 Å for Si and 1.5 Å for Sr", "note": "The lattice lengths are the unstrained crystal's, and the bare levels the strained film's.", "hse06_gap_eV": 6.46, "r2scan_rvv10_gap_without_spin_orbit_coupling_eV": 5.24, "spin_orbit_coupling_included": true, "bare_ionisation_energy_eV": 8.03, "bare_electron_affinity_eV": 1.57}, "fit": "1 cell of SrSiO₃(11-1) on 3 of ZnTe(110), with [1-10] along [1-1-2], in 78.6 Å² and 174 atoms; the film is strained by +5.0% and −3.7% in the plane and +0.1% along its normal", "values": {"valence_offset_eV": -3.67, "conduction_offset_eV": 0.75, "work_of_separation_J_per_m2": 0.59, "shortest_distance_across_A": 1.97, "interface_dipole_eV": -1.01, "alignment": "straddling (type I), with the lower conduction edge in ZnTe and the higher valence edge in ZnTe"}, "standard_errors": {}, "definitions": {"valence_offset_eV": "The film's valence edge less the substrate's.", "conduction_offset_eV": "The film's conduction edge less the substrate's.", "work_of_separation_J_per_m2": "The energy to part the interface into two relaxed slabs, with the film still strained.", "shortest_distance_across_A": "The shortest distance between an atom of the substrate and one of the film.", "interface_dipole_eV": "How far joining raises the film's levels against the substrate's, from where a common vacuum level puts them."}, "search": ["the learned potential PET-MAD, with D3's dispersion, relaxed 32 placings, and has a work of separation of 0.63 J/m² for this one", "ZnTe ends, before relaxing and in one cell of its face, in ZnTe, ZnTe at 2.2 Å", "SrSiO₃ ends, before relaxing and in one cell of its face, in O, SiO₂ at 1.2 Å, Sr₂ at 1.6 Å, O₂ at 2.0 Å (the cut goes through a plane of SrSiO₃, and leaves it partly filled, with SrSiO₂)"], "other_endings": [], "bonding": "shortest distance across 1.97 Å (O–Zn, the film's atom first); contacts within 1.17 times their covalent radii and 0.7 Å of both atoms' shortest: O–Zn 2.5 per nm² at 1.97–2.03 Å, Sr–Te 2.5 per nm² at 3.48–3.71 Å", "structure": {"cell_A": [[4.303, 6.085, 0.0], [-8.606, 6.085, 0.0], [0.0, 0.0, 56.0]], "symbols": "Zn Te Zn Te Zn Te Zn Te Zn Te Zn Te Zn Te Zn Te Zn Te Zn Te Zn Te Zn Te Zn Te Zn Te Zn Te Zn Te Zn Te Zn Te Zn Te Zn Te Zn Te Zn Te Zn Te Zn Te Zn Te Zn Te Zn Te O O Si O Sr Sr O O O Si O Si O O Sr Sr O O Si O Si O O O Sr Sr O O Si O O Si O O Sr Sr O O O Si O Si O O Sr Sr O O Si O Si O O O Sr Sr O O Si O O Si O O Sr Sr O O O Si O Si O O Sr Sr O O Si O Si O O O Sr Sr O O Si O O Si O O Sr Sr O O O Si O Si O O Sr Sr O O Si O Si O O O Sr Sr O Si O O", "substrate_atoms": 54, "positions_from_the_learned_potential_A": [[-4.31, 5.62, 7.58], [-2.15, 10.49, 6.86], [-2.15, 9.14, 9.12], [-4.31, 7.61, 9.22], [-4.3, 12.16, 11.37], [-2.15, 10.63, 11.33], [-2.15, 9.13, 13.49], [-4.3, 7.61, 13.49], [-4.3, 6.09, 15.64], [-2.15, 10.65, 15.64], [-2.15, 9.13, 17.79], [-4.3, 7.61, 17.79], [-4.26, 6.05, 19.92], [-6.46, 4.57, 19.97], [-2.14, 9.16, 22.18], [-4.33, 7.65, 22.0], [-4.28, 5.71, 23.69], [-2.04, 10.46, 24.53], [-4.31, 11.7, 7.58], [2.15, 4.4, 6.86], [2.15, 3.06, 9.12], [-0.0, 1.53, 9.22], [0.0, 6.07, 11.37], [2.15, 4.55, 11.33], [-6.45, 9.13, 13.49], [-0.0, 1.52, 13.49], [0.0, 0.0, 15.64], [2.15, 4.56, 15.64], [2.15, 3.04, 17.79], [-0.0, 1.52, 17.79], [4.26, 6.07, 19.97], [2.11, 4.53, 19.92], [1.99, 2.87, 21.97], [-0.11, 1.32, 22.22], [-4.43, 11.61, 24.26], [2.03, 4.08, 24.23], [-0.01, 5.62, 7.58], [-2.15, 4.4, 6.86], [-2.15, 3.06, 9.12], [-0.0, 7.61, 9.22], [-4.3, 6.07, 11.37], [-2.15, 4.55, 11.33], [-2.15, 3.04, 13.49], [0.0, 7.61, 13.49], [-0.0, 6.09, 15.64], [-2.15, 4.56, 15.64], [-2.15, 3.04, 17.79], [-0.0, 7.61, 17.79], [0.02, 6.12, 19.95], [-2.09, 4.57, 19.95], [-2.03, 3.2, 22.24], [0.09, 7.76, 21.99], [0.48, 6.12, 23.95], [-1.98, 4.84, 24.33], [-3.15, 3.19, 49.14], [-5.56, 4.5, 48.26], [-4.41, 3.39, 48.23], [-1.0, 8.06, 48.0], [-3.25, 9.23, 47.63], [-1.27, 3.41, 47.66], [-5.44, 7.91, 47.42], [-0.65, 5.58, 47.05], [-3.67, 3.71, 46.71], [-1.23, 7.02, 46.75], [0.89, 3.18, 46.46], [-6.22, 8.74, 46.34], [-2.74, 7.21, 46.24], [-5.25, 10.12, 46.08], [-4.91, 5.81, 46.07], [1.45, 5.7, 45.69], [-0.24, 7.6, 45.51], [-2.73, 10.45, 45.43], [-3.49, 2.8, 45.34], [-2.02, 2.16, 45.44], [-4.21, 10.59, 44.85], [-6.19, 7.9, 44.89], [3.81, 5.87, 44.28], [-4.02, 3.65, 44.12], [-0.01, 2.17, 43.97], [-2.05, 8.34, 43.81], [-4.44, 9.45, 43.65], [0.74, 4.85, 43.61], [-5.34, 8.04, 43.44], [-4.3, 6.85, 43.4], [-1.39, 6.38, 42.55], [-0.35, 5.18, 42.5], [-6.41, 8.32, 42.29], [-1.26, 3.79, 42.28], [-3.63, 4.89, 42.1], [2.91, 4.97, 41.97], [-1.59, 9.51, 41.71], [-0.91, 1.31, 41.59], [0.48, 5.41, 41.07], [-1.51, 2.68, 41.05], [-3.69, 10.99, 40.62], [-2.21, 10.43, 40.57], [-3.0, 2.8, 40.5], [-5.48, 5.64, 40.37], [-0.83, 7.49, 40.11], [-7.28, 7.49, 40.1], [-0.48, 3.25, 39.85], [-2.96, 6.1, 39.71], [0.56, 4.56, 39.64], [2.04, 3.99, 39.58], [-4.45, 6.22, 39.16], [-2.13, 9.57, 39.14], [-5.05, 7.58, 38.62], [-0.07, 5.47, 38.51], [-4.56, 10.01, 38.24], [-2.32, 4.01, 38.11], [-4.69, 5.1, 37.93], [-8.15, 6.67, 37.92], [-1.31, 9.8, 37.7], [-0.27, 8.6, 37.65], [-1.67, 2.06, 36.85], [-0.64, 0.87, 36.8], [-2.4, 10.09, 36.58], [2.75, 5.56, 36.58], [0.38, 6.66, 36.39], [-5.99, 6.74, 36.27], [-1.88, 5.2, 36.0], [-5.5, 9.17, 35.88], [0.19, 1.1, 35.36], [2.51, 4.45, 35.34], [-3.98, 6.67, 34.92], [-2.5, 6.11, 34.87], [1.02, 4.57, 34.8], [-1.46, 7.41, 34.66], [-1.12, 3.17, 34.4], [-3.27, 9.26, 34.4], [3.53, 5.02, 34.14], [1.06, 7.87, 34.0], [-8.33, 6.33, 33.93], [-6.86, 5.76, 33.88], [-0.43, 7.99, 33.46], [-2.42, 5.25, 33.44], [-1.03, 9.35, 32.92], [-0.35, 1.16, 32.8], [-4.85, 5.69, 32.54], [1.69, 5.78, 32.41], [-0.68, 6.87, 32.23], [-4.14, 8.44, 32.22], [-1.59, 5.48, 32.0], [-0.56, 4.29, 31.95], [2.37, 3.82, 31.09], [-5.2, 8.71, 31.07], [-2.68, 5.82, 30.89], [-6.09, 7.31, 30.82], [0.13, 2.32, 30.71], [-1.9, 8.52, 30.53], [2.06, 6.93, 30.29], [-5.71, 4.83, 30.11], [-4.32, 8.9, 29.66], [-6.33, 6.2, 29.58], [0.1, 8.48, 28.96], [1.57, 7.85, 29.1], [-7.82, 6.33, 29.05], [-1.69, 3.07, 29.03], [2.96, 4.89, 28.68], [-3.38, 5.02, 28.77], [-5.31, 6.74, 28.36], [0.84, 3.42, 28.32], [-4.3, 8.09, 28.19], [-2.82, 7.5, 28.1], [-0.66, 3.7, 27.85], [1.85, 6.96, 27.71], [-1.14, 5.19, 27.66], [-4.99, 9.03, 27.14], [-0.81, 7.36, 26.82], [-7.11, 7.76, 26.67], [-0.99, 2.73, 26.56], [-1.78, 1.31, 26.24], [3.76, 6.41, 25.96], [1.24, 7.42, 25.29]], "relaxed_positions_A": [[-4.31, 5.62, 7.58], [-2.15, 10.49, 6.86], [-2.15, 9.14, 9.12], [-4.31, 7.61, 9.22], [-4.3, 12.16, 11.37], [-2.15, 10.63, 11.33], [-2.15, 9.13, 13.49], [-4.3, 7.61, 13.49], [-4.3, 6.09, 15.64], [-2.15, 10.65, 15.64], [-2.15, 9.13, 17.79], [-4.3, 7.61, 17.79], [-4.26, 6.05, 19.91], [-6.46, 4.58, 19.98], [-2.13, 9.18, 22.2], [-4.32, 7.68, 22.0], [-4.28, 5.75, 23.67], [-2.03, 10.5, 24.56], [-4.31, 11.7, 7.58], [2.15, 4.4, 6.86], [2.15, 3.06, 9.12], [-0.0, 1.53, 9.22], [0.0, 6.07, 11.37], [2.15, 4.55, 11.33], [-6.45, 9.13, 13.49], [0.0, 1.52, 13.49], [0.0, 0.0, 15.64], [2.15, 4.56, 15.64], [2.15, 3.04, 17.79], [0.0, 1.52, 17.79], [4.25, 6.07, 19.96], [2.1, 4.53, 19.93], [1.98, 2.89, 21.98], [-0.11, 1.32, 22.23], [-4.43, 11.61, 24.25], [2.02, 4.09, 24.25], [-0.01, 5.62, 7.58], [-2.15, 4.4, 6.86], [-2.15, 3.06, 9.12], [-0.0, 7.61, 9.22], [-4.3, 6.07, 11.37], [-2.15, 4.55, 11.33], [-2.15, 3.04, 13.49], [0.0, 7.61, 13.49], [0.0, 6.09, 15.64], [-2.15, 4.56, 15.64], [-2.15, 3.04, 17.79], [0.0, 7.61, 17.79], [0.01, 6.13, 19.94], [-2.1, 4.57, 19.96], [-2.04, 3.2, 22.25], [0.09, 7.77, 21.99], [0.47, 6.13, 23.93], [-1.99, 4.86, 24.34], [-3.13, 3.17, 49.12], [-5.55, 4.48, 48.24], [-4.4, 3.37, 48.21], [-0.98, 8.04, 47.98], [-3.24, 9.21, 47.61], [-1.25, 3.4, 47.64], [-5.43, 7.89, 47.4], [-0.64, 5.56, 47.03], [-3.66, 3.69, 46.68], [-1.22, 7.0, 46.73], [0.91, 3.16, 46.44], [-6.2, 8.73, 46.31], [-2.72, 7.19, 46.22], [-5.24, 10.11, 46.06], [-4.9, 5.79, 46.04], [1.46, 5.68, 45.67], [-0.23, 7.58, 45.49], [-2.72, 10.43, 45.4], [-3.48, 2.78, 45.32], [-2.01, 2.15, 45.41], [-4.2, 10.58, 44.83], [-6.18, 7.88, 44.86], [3.82, 5.85, 44.26], [-4.01, 3.63, 44.1], [0.01, 2.15, 43.95], [-2.04, 8.32, 43.79], [-4.43, 9.43, 43.63], [0.75, 4.83, 43.59], [-5.33, 8.02, 43.42], [-4.29, 6.83, 43.38], [-1.37, 6.36, 42.53], [-0.34, 5.17, 42.48], [-6.4, 8.3, 42.27], [-1.25, 3.77, 42.26], [-3.62, 4.87, 42.08], [2.92, 4.95, 41.95], [-1.58, 9.49, 41.69], [-0.9, 1.3, 41.57], [0.49, 5.39, 41.04], [-1.5, 2.66, 41.03], [-3.68, 10.97, 40.6], [-2.2, 10.41, 40.55], [-2.99, 2.78, 40.48], [-5.46, 5.62, 40.34], [-0.82, 7.47, 40.08], [-7.27, 7.47, 40.08], [-0.47, 3.24, 39.82], [-2.95, 6.08, 39.69], [0.57, 4.54, 39.62], [2.05, 3.98, 39.56], [-4.44, 6.2, 39.14], [-2.12, 9.55, 39.12], [-5.04, 7.56, 38.6], [-0.06, 5.45, 38.48], [-4.55, 9.99, 38.22], [-2.31, 3.99, 38.09], [-4.68, 5.08, 37.91], [-8.14, 6.65, 37.9], [-1.29, 9.78, 37.68], [-0.26, 8.58, 37.63], [-1.66, 2.05, 36.83], [-0.63, 0.85, 36.78], [-2.38, 10.07, 36.56], [2.76, 5.54, 36.56], [0.39, 6.64, 36.37], [-5.98, 6.72, 36.25], [-1.87, 5.18, 35.98], [-5.49, 9.15, 35.86], [0.2, 1.08, 35.34], [2.52, 4.43, 35.32], [-3.97, 6.65, 34.9], [-2.49, 6.09, 34.85], [1.03, 4.55, 34.78], [-1.45, 7.39, 34.64], [-1.1, 3.15, 34.38], [-3.26, 9.24, 34.38], [3.54, 5.01, 34.12], [1.07, 7.85, 33.98], [-8.32, 6.31, 33.91], [-6.84, 5.75, 33.85], [-0.42, 7.97, 33.44], [-2.41, 5.23, 33.42], [-1.02, 9.33, 32.89], [-0.34, 1.14, 32.78], [-4.83, 5.67, 32.51], [1.7, 5.76, 32.39], [-0.66, 6.85, 32.2], [-4.13, 8.42, 32.2], [-1.58, 5.47, 31.98], [-0.55, 4.27, 31.92], [2.37, 3.81, 31.09], [-5.19, 8.7, 31.06], [-2.68, 5.8, 30.88], [-6.09, 7.3, 30.82], [0.14, 2.3, 30.68], [-1.9, 8.49, 30.5], [2.06, 6.93, 30.29], [-5.71, 4.81, 30.12], [-4.33, 8.89, 29.64], [-6.33, 6.18, 29.58], [0.11, 8.47, 28.97], [1.58, 7.85, 29.1], [-7.83, 6.31, 29.05], [-1.68, 3.07, 29.03], [2.96, 4.87, 28.63], [-3.39, 5.0, 28.75], [-5.3, 6.72, 28.37], [0.85, 3.4, 28.32], [-4.29, 8.07, 28.18], [-2.82, 7.49, 28.1], [-0.65, 3.7, 27.85], [1.85, 6.97, 27.71], [-1.11, 5.2, 27.69], [-4.99, 9.0, 27.12], [-0.8, 7.36, 26.81], [-7.11, 7.73, 26.67], [-0.98, 2.72, 26.56], [-1.78, 1.31, 26.23], [3.76, 6.39, 25.97], [1.24, 7.43, 25.28]], "largest_force_eV_per_A": 0.069}, "notes_on_the_results": {"warnings": ["SrSiO₃'s bare levels, and so the dipole, are those of its partly filled plane, and may be far from a real surface's. So may the line-up, where the crystals hardly bond."]}, "run_times": ["structure search with the learned potential PET-MAD and D3 (174 atoms): 462 s on 16 vCPUs (AMD EPYC).", "r²SCAN+rVV10 potentials and edges of a bulk crystal in our DFT code, 2 runs (2 to 30 atoms): 4 to 16 s each on 16 vCPUs (AMD EPYC).", "HSE06 band edges of a bulk crystal in our DFT code (2 atoms): 26 s on 16 vCPUs (Intel Xeon).", "HSE06 band edges of a bulk crystal in our DFT code (30 atoms): 9 s on 60 vCPUs (AMD EPYC).", "r²SCAN+rVV10 relaxation of a slab in our DFT code, 3 runs (54 to 174 atoms): 42 to 498 s each on 16 vCPUs (Intel Xeon).", "r²SCAN+rVV10 single point of a slab in our DFT code, 3 runs (54 to 174 atoms): 41 to 245 s each on 16 vCPUs (AMD EPYC, Intel Xeon)."]}